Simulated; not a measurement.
{"material": "Pm-3m Ca₃BiN(100) on R-3c Ga₂O₃(10-11)", "family": "junctions of semiconductors and insulators", "design": {"substrate": "Ga2O3 R-3c", "film": "Ca3BiN", "fit": 1}, "method": "One abrupt interface between two stoichiometric slabs in vacuum, at 0 K, with the film strained to the substrate. Indices are on the axes of each space group's standard setting. Each crystal was relaxed beforehand in r²SCAN+rVV10 in VASP. The learned potential PET-MAD ranked its faces and endings, and with D3 chose the arrangement, and but for magnetic metals and some other magnets set the film's thinning and inner displacements and each slab's far face, which DFT holds as they are. r²SCAN+rVV10 in our DFT code (PAW, 480 eV, dipole correction) relaxed up to 6 Å on each side of the interface, and the same atoms of each slab alone, for up to three pairs of endings. The values are those of the pair with the highest work of separation less the cost of its two cuts, which is the potential's less what the bare slabs gain in DFT. Band edges are those of the unstrained bulk crystals in HSE06, plus any spin–orbit shift, lined up by the atoms' potentials in each slab's middle, and followed to the interface along any field there. The spin–orbit shifts of Ca₃BiN are HSE06's own, on that build. They're how far the whole zone's edges move, against the mean potential, when the coupling is turned on. The spin–orbit shifts of Ga₂O₃ are from r²SCAN in VASP.", "check_against_measurements": {"summary": "The valence offsets were compared with published measurements on 103 pairs, whatever face was measured, and the conduction offsets on 40, many of them derived from measured gaps. They were 0.91 and 0.93 eV off (root mean square). Half of the valence offsets were within 0.38 eV, but 19 missed by over 1 eV, and the worst by 3.9 eV. Sorted afterwards, those with a face that is said to be made neutral by a partly filled plane, or with a warning of a field, did no better than predicting no change, and those with a gap of over 6 eV were about 1.2 eV off. The work and the dipole are unchecked. About a fifth of the library was added after this comparison: most of its magnets, ordered alloys and semimetals, every crystal of over 24 atoms, and those with Pr, Nd or a noble gas.", "properties": {"valence offset": {"bar": "missed, with a mean error in a change of 0.92 eV, against a bar of 0.35 and 1.76 for predicting no change", "least_change_taken_as_resolved": "0.95 eV"}, "conduction offset": {"bar": "missed, with a mean error in a change of 0.70 eV, against a bar of 0.35 and 1.42 for predicting no change", "least_change_taken_as_resolved": "0.95 eV"}}}, "known_limit": "Our DFT code often warns that a k-mesh, which is shifted off Γ, lacks the crystal's symmetry. For 107 bulk crystals with that warning, the HSE06 gaps were within 0.1 eV of VASP's. Its effect on the slabs is untested.", "warnings": ["Nothing tests how far the two crystals would react in time, or whether this interface could be grown. Other faces, endings or oxygen contents can give very different values."], "caution": "Some of these results are doubtful; see the notes after them.", "substrate": {"formula": "Ga2O3", "space_group": "R-3c", "lattice_lengths_A": [4.985, 4.985, 13.421], "face": "(10-11)", "cells_in_the_ending": 1, "outer_planes_before_relaxing": "O, Ga at 0.4 Å, O at 0.8 Å, Ga at 1.2 Å", "on_the_relaxed_bare_face": "each element's outermost atom lies at a depth of 0.0 Å for O and 0.7 Å for Ga", "hse06_gap_eV": 4.63, "r2scan_rvv10_gap_without_spin_orbit_coupling_eV": 3.53, "spin_orbit_coupling_included": true, "bare_ionisation_energy_eV": 9.12, "bare_electron_affinity_eV": 4.48}, "film": {"formula": "Ca3BiN", "space_group": "Pm-3m", "lattice_lengths_A": [4.877, 4.877, 4.877], "face": "(100)", "cells_in_the_ending": 2, "outer_planes_before_relaxing": "Ca₂N, Ca₂Bi₂ at 2.4 Å", "on_the_relaxed_bare_face": "each element's outermost atom lies at a depth of 0.0 Å for Ca, 0.0 Å for N and 2.2 Å for Bi", "note": "The lattice lengths are the unstrained crystal's, and the bare levels the strained film's.", "hse06_gap_eV": 0.6, "r2scan_rvv10_gap_without_spin_orbit_coupling_eV": 0.7, "spin_orbit_coupling_included": true, "bare_ionisation_energy_eV": 2.07, "bare_electron_affinity_eV": 1.47}, "fit": "2 cells of Ca₃BiN(100) on 2 of Ga₂O₃(10-11), with [001] along [1-210], in 46.9 Å² and 140 atoms; the film is strained by +2.2% and −3.6% in the plane and +0.6% along its normal", "values": {"valence_offset_eV": null, "conduction_offset_eV": null, "work_of_separation_J_per_m2": 2.09, "shortest_distance_across_A": 1.84, "interface_dipole_eV": null, "alignment": null}, "standard_errors": {"valence_offset_eV": null, "conduction_offset_eV": null, "interface_dipole_eV": null}, "definitions": {"valence_offset_eV": "The film's valence edge less the substrate's.", "conduction_offset_eV": "The film's conduction edge less the substrate's.", "work_of_separation_J_per_m2": "The energy to part the interface into two relaxed slabs, with the film still strained.", "shortest_distance_across_A": "The shortest distance between an atom of the substrate and one of the film.", "interface_dipole_eV": "How far joining raises the film's levels against the substrate's, from where a common vacuum level puts them.", "standard_errors": "Rough allowances for tied endings, a field in a slab, charge in r²SCAN's bands or a semimetal's gap on the k-mesh. They aren't statistical, and leave out the method's own error."}, "search": ["the learned potential PET-MAD, with D3's dispersion, relaxed 32 placings of 2 pairs of endings, and has a work of separation of 2.34 J/m² for this one", "Ga₂O₃ ends, before relaxing and in one cell of its face, in O, Ga at 0.4 Å, O at 0.8 Å, Ga at 1.2 Å", "Ca₃BiN(100) is made neutral by a partly filled outer plane, and ends, before relaxing and in 2 cells of its face, in Ca₂N, Ca₂Bi₂ at 2.4 Å"], "other_endings": null, "bonding": "shortest distance across 1.84 Å (N–Ga, the film's atom first); contacts within 1.17 times their covalent radii and 0.7 Å of both atoms' shortest: N–Ga 2.1 per nm² at 1.84 Å, Ca–O 8.5 per nm² at 2.25–2.41 Å", "structure": {"cell_A": [[4.985, 0.0, 0.0], [0.0, 9.399, 0.0], [0.0, 0.0, 57.6]], "symbols": "O Ga O Ga O O Ga O Ga O O Ga O Ga O O Ga O Ga O O Ga O Ga O O Ga O Ga O O Ga O Ga O O Ga O Ga O O Ga O Ga O O Ga O Ga O O Ga O Ga O O Ga O Ga O O Ga O Ga O O Ga O Ga O O Ga O Ga O O Ga O Ga O O Ga O Ga O O Ga O Ga O Ca Ca N Ca Bi Ca Bi Ca Ca N Ca Ca N Ca Bi Ca Bi Ca Ca N Ca Ca N Ca Bi Ca Bi Ca Ca N Ca Ca N Ca Bi Ca Bi Ca Ca N Ca Ca N Ca Bi Ca Bi Ca Ca N", "substrate_atoms": 90, "positions_from_the_learned_potential_A": [[1.04, 4.53, 6.87], [2.55, 3.93, 7.61], [3.79, 2.56, 7.72], [2.79, 0.97, 8.07], [0.96, 0.72, 8.36], [1.71, 3.15, 9.17], [0.03, 2.32, 9.27], [3.58, 0.95, 9.84], [2.49, 4.29, 10.42], [4.25, 3.58, 10.61], [0.78, 1.32, 11.08], [2.5, 0.6, 11.43], [1.49, 3.94, 11.95], [0.0, 2.58, 12.33], [3.25, 1.84, 12.7], [4.23, 4.33, 13.14], [2.49, 3.58, 13.52], [0.98, 2.24, 13.95], [2.49, 0.89, 14.38], [4.23, 0.15, 14.76], [3.25, 2.64, 15.2], [0.0, 1.89, 15.57], [1.51, 0.55, 16.01], [2.49, 3.9, 16.44], [0.76, 3.16, 16.81], [4.23, 0.95, 17.25], [2.49, 0.21, 17.63], [3.47, 3.56, 18.06], [0.0, 2.22, 18.49], [1.74, 1.47, 18.87], [0.76, 3.96, 19.31], [2.5, 3.22, 19.66], [3.99, 1.87, 20.11], [2.47, 0.53, 20.5], [3.27, 4.46, 20.98], [1.73, 2.22, 21.41], [4.97, 1.48, 21.67], [3.49, 0.08, 22.09], [2.56, 3.46, 22.66], [4.21, 2.61, 22.97], [0.7, 0.33, 23.62], [0.36, 4.79, 23.96], [1.44, 3.25, 24.2], [4.94, 1.9, 24.59], [3.17, 0.92, 24.95], [3.53, 9.23, 6.87], [0.05, 8.63, 7.61], [1.29, 7.26, 7.72], [0.3, 5.67, 8.07], [3.45, 5.42, 8.36], [4.2, 7.85, 9.17], [2.52, 7.02, 9.27], [1.09, 5.65, 9.84], [4.98, 8.99, 10.42], [1.75, 8.27, 10.61], [3.27, 6.02, 11.08], [0.01, 5.3, 11.43], [3.98, 8.64, 11.95], [2.49, 7.28, 12.33], [0.76, 6.54, 12.7], [1.74, 9.03, 13.14], [0.0, 8.28, 13.52], [3.47, 6.94, 13.95], [0.0, 5.59, 14.38], [1.74, 4.85, 14.76], [0.76, 7.34, 15.2], [2.49, 6.59, 15.57], [4.01, 5.25, 16.01], [0.0, 8.6, 16.44], [3.25, 7.86, 16.81], [1.74, 5.65, 17.25], [0.0, 4.91, 17.63], [0.98, 8.26, 18.06], [2.49, 6.92, 18.49], [4.23, 6.17, 18.87], [3.25, 8.66, 19.31], [4.98, 7.93, 19.64], [1.48, 6.57, 20.08], [4.98, 5.2, 20.55], [0.76, 9.15, 20.95], [4.22, 6.88, 21.44], [2.46, 6.23, 21.6], [1.09, 4.93, 22.2], [4.94, 8.17, 22.65], [1.73, 7.42, 22.96], [3.52, 5.0, 23.78], [2.51, 9.26, 23.65], [3.85, 7.81, 24.34], [2.61, 6.46, 24.46], [1.09, 5.92, 25.26], [0.12, 4.3, 50.73], [2.6, 6.89, 50.73], [0.11, 6.39, 50.7], [0.11, 6.69, 48.41], [2.6, 4.0, 48.55], [0.11, 1.53, 48.25], [2.6, 8.82, 48.19], [0.12, 4.08, 46.0], [2.61, 6.4, 45.93], [0.11, 6.4, 45.87], [0.12, 8.74, 45.82], [2.61, 1.73, 45.9], [0.11, 1.72, 45.94], [0.11, 6.41, 43.47], [2.61, 4.06, 43.47], [0.11, 1.71, 43.47], [2.61, 8.76, 43.47], [0.11, 4.06, 41.02], [2.61, 6.41, 41.02], [0.11, 6.41, 41.02], [0.11, 8.76, 41.02], [2.61, 1.71, 41.02], [0.11, 1.71, 41.02], [0.11, 6.41, 38.57], [2.61, 4.06, 38.57], [0.11, 1.71, 38.57], [2.61, 8.76, 38.57], [0.11, 4.06, 36.12], [2.61, 6.41, 36.12], [0.11, 6.41, 36.12], [0.11, 8.76, 36.12], [2.61, 1.71, 36.12], [0.11, 1.71, 36.12], [0.11, 6.41, 33.66], [2.61, 4.06, 33.66], [0.11, 1.71, 33.66], [2.61, 8.76, 33.66], [0.11, 4.05, 31.28], [2.61, 6.44, 31.22], [0.12, 6.42, 31.21], [0.11, 8.77, 31.08], [2.6, 1.68, 31.2], [0.11, 1.7, 31.29], [0.14, 6.25, 28.82], [2.61, 4.11, 29.05], [0.09, 1.92, 28.69], [2.54, 8.69, 28.65], [4.66, 9.03, 26.18], [2.42, 2.58, 26.25], [0.17, 1.91, 26.43]], "relaxed_positions_A": [[1.04, 4.53, 6.87], [2.55, 3.93, 7.61], [3.79, 2.56, 7.72], [2.79, 0.97, 8.07], [0.96, 0.72, 8.36], [1.71, 3.15, 9.17], [0.03, 2.32, 9.27], [3.58, 0.95, 9.84], [2.49, 4.29, 10.42], [4.25, 3.58, 10.61], [0.78, 1.32, 11.08], [2.5, 0.6, 11.43], [1.49, 3.94, 11.95], [0.0, 2.58, 12.33], [3.25, 1.84, 12.7], [4.23, 4.33, 13.14], [2.49, 3.58, 13.52], [0.98, 2.24, 13.95], [2.49, 0.89, 14.38], [4.23, 0.15, 14.76], [3.25, 2.64, 15.2], [0.0, 1.89, 15.57], [1.51, 0.55, 16.01], [2.49, 3.9, 16.44], [0.76, 3.16, 16.81], [4.23, 0.95, 17.25], [2.49, 0.21, 17.63], [3.47, 3.56, 18.06], [0.0, 2.22, 18.49], [1.74, 1.47, 18.87], [0.76, 3.96, 19.31], [2.5, 3.22, 19.7], [4.0, 1.87, 20.1], [2.47, 0.53, 20.51], [3.27, 4.47, 20.97], [1.74, 2.25, 21.39], [4.98, 1.47, 21.71], [3.49, 0.09, 22.07], [2.55, 3.48, 22.69], [4.21, 2.64, 22.96], [0.7, 0.42, 23.48], [0.33, 4.8, 23.96], [1.43, 3.27, 24.2], [4.91, 1.89, 24.6], [3.17, 0.92, 24.92], [3.53, 9.23, 6.87], [0.05, 8.63, 7.61], [1.29, 7.26, 7.72], [0.3, 5.67, 8.07], [3.45, 5.42, 8.36], [4.2, 7.85, 9.17], [2.52, 7.02, 9.27], [1.09, 5.65, 9.84], [4.98, 8.99, 10.42], [1.75, 8.27, 10.61], [3.27, 6.02, 11.08], [0.01, 5.3, 11.43], [3.98, 8.64, 11.95], [2.49, 7.28, 12.33], [0.76, 6.54, 12.7], [1.74, 9.03, 13.14], [0.0, 8.28, 13.52], [3.47, 6.94, 13.95], [0.0, 5.59, 14.38], [1.74, 4.85, 14.76], [0.76, 7.34, 15.2], [2.49, 6.59, 15.57], [4.01, 5.25, 16.01], [0.0, 8.6, 16.44], [3.25, 7.86, 16.81], [1.74, 5.65, 17.25], [0.0, 4.91, 17.63], [0.98, 8.26, 18.06], [2.49, 6.92, 18.49], [4.23, 6.17, 18.87], [3.25, 8.66, 19.31], [4.98, 7.92, 19.68], [1.49, 6.57, 20.08], [4.99, 5.2, 20.58], [0.76, 9.16, 20.92], [4.22, 6.92, 21.4], [2.47, 6.23, 21.65], [1.08, 4.95, 22.19], [4.94, 8.16, 22.69], [1.74, 7.45, 22.97], [3.49, 5.09, 23.67], [2.51, 9.27, 23.64], [3.87, 7.83, 24.31], [2.61, 6.49, 24.57], [1.02, 5.95, 25.23], [0.09, 4.29, 50.67], [2.58, 6.88, 50.68], [0.09, 6.39, 50.65], [0.09, 6.69, 48.35], [2.58, 4.0, 48.5], [0.09, 1.53, 48.19], [2.58, 8.82, 48.14], [0.09, 4.08, 45.95], [2.58, 6.4, 45.88], [0.09, 6.39, 45.82], [0.09, 8.74, 45.77], [2.58, 1.72, 45.85], [0.09, 1.72, 45.88], [0.09, 6.4, 43.42], [2.58, 4.05, 43.42], [0.09, 1.7, 43.42], [2.58, 8.75, 43.42], [0.09, 4.05, 40.97], [2.58, 6.4, 40.97], [0.09, 6.4, 40.97], [0.09, 8.75, 40.97], [2.58, 1.7, 40.97], [0.09, 1.7, 40.97], [0.09, 6.4, 38.52], [2.58, 4.05, 38.52], [0.09, 1.7, 38.52], [2.58, 8.75, 38.52], [0.09, 4.05, 36.06], [2.58, 6.4, 36.06], [0.09, 6.4, 36.06], [0.09, 8.75, 36.06], [2.58, 1.7, 36.06], [0.09, 1.7, 36.06], [0.09, 6.4, 33.61], [2.58, 4.05, 33.61], [0.09, 1.7, 33.61], [2.58, 8.75, 33.61], [0.09, 4.05, 31.25], [2.58, 6.43, 31.18], [0.09, 6.41, 31.15], [0.08, 8.76, 31.06], [2.58, 1.69, 31.16], [0.08, 1.69, 31.18], [0.12, 6.23, 28.79], [2.6, 4.13, 28.96], [0.07, 1.93, 28.71], [2.47, 8.68, 28.56], [4.63, 8.99, 26.24], [2.4, 2.52, 26.28], [0.15, 1.88, 26.42]], "largest_force_eV_per_A": 0.069}, "notes_on_the_results": {"warnings": ["Ca₃BiN's bare levels, and so the dipole, are those of its partly filled plane, and may be far from a real surface's. So may the line-up, where the crystals hardly bond.", "The comparison with measurements had no search of the whole zone, and took every spin–orbit shift from r²SCAN, so it doesn't test how the edges of Ca₃BiN are found here."], "why_null": "Values of valence_offset_eV, conduction_offset_eV, interface_dipole_eV, alignment and other_endings that aren't known to be sound are left out."}, "run_times": ["structure search with the learned potential PET-MAD and D3 (140 atoms): 351 s on 16 vCPUs (AMD EPYC).", "r²SCAN+rVV10 potentials and edges of a bulk crystal in our DFT code, 2 runs (5 to 10 atoms): 5 s each on 16 vCPUs (AMD EPYC).", "HSE06 band edges of a bulk crystal in our DFT code, 2 runs (5 to 10 atoms): 7 s each on 16 vCPUs (AMD EPYC).", "r²SCAN+rVV10 relaxation of a slab in our DFT code, 5 runs (50 to 140 atoms): 61 to 965 s each on 16 vCPUs (Intel Xeon).", "r²SCAN+rVV10 single point of a slab in our DFT code, 5 runs (50 to 140 atoms): 23 to 155 s each on 16 vCPUs (AMD EPYC, Intel Xeon).", "HSE06 band edges of Ga₂O₃, at listed points and over the zone, in our DFT code (10 atoms): 16 s on 16 vCPUs (Intel Xeon).", "HSE06 band edges of Ca₃BiN, at listed points and over the zone, in our DFT code (5 atoms): 8 s on 16 vCPUs (AMD EPYC).", "HSE06 band edges of Ca₃BiN over the zone, without and with spin–orbit coupling, each started from r²SCAN, in our DFT code (5 atoms): 58 s on 16 vCPUs (Intel Xeon)."]}